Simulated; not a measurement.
{"material": "amorphous Al₇₁La₂₄Si₅ oxide", "family": "silicate, aluminate and oxynitride glasses", "design": {"Al": 71, "Mg": 0, "Sr": 0, "La": 24, "Y": 0, "Sc": 0, "Ta": 0, "Ti": 0, "nitrogen": 0}, "nominal_atomic_percent": {"Al": 28.12, "La": 9.51, "Si": 1.98, "O": 60.4}, "method": "One small cell of this glass, which a learned potential quenched from the melt. r²SCAN in the DFT code relaxed the atoms without spin, in a cell whose volume the potential had set, and HSE06 was run on the result. A gap lies between a cell's highest filled and lowest empty levels at Γ, so tail and defect states count. The formation energy is from the elements' crystals and O₂ and N₂ molecules, with no correction. The quench is many orders of magnitude faster than any real melt's, and the glass has no hydrogen or pores, so a deposited film may be denser or lighter. This composition may crystallise or unmix when it is really melted.", "check_against_measurements": "None of these values has been checked against measurements.", "atoms_in_the_cell": {"Al": 23, "La": 7, "O": 49, "Si": 2}, "shows_crystalline_order": false, "formation_energy_ev_per_atom": -3.26, "r2scan_gap_ev": 4.298, "hse06_gap_ev": 5.452, "relaxation": {"converged": true, "steps": 8, "energy_change_ev": -0.068, "largest_force_left_ev_per_angstrom": 0.02}, "structure_from_the_learned_potential": {"cubic_cell_side_angstrom": 10.201, "positions_angstrom": {"Al": [[1.309, 2.823, 8.887], [4.43, 1.231, 9.933], [1.399, 5.346, 6.884], [4.33, 9.641, 5.462], [5.803, 3.389, 0.77], [2.654, 2.811, 1.782], [9.868, 2.974, 0.895], [6.017, 6.119, 8.908], [5.034, 6.428, 2.605], [5.824, 9.388, 7.579], [0.606, 0.854, 2.915], [8.91, 9.047, 6.516], [2.968, 5.163, 4.221], [9.744, 8.363, 3.727], [5.031, 1.918, 5.901], [7.739, 8.447, 9.166], [6.784, 8.457, 4.339], [4.512, 8.591, 10.059], [4.219, 6.617, 6.897], [1.701, 8.415, 6.18], [5.869, 4.658, 5.998], [9.49, 6.559, 8.461], [2.67, 0.675, 7.645]], "La": [[7.251, 0.327, 1.712], [9.582, 4.572, 4.377], [2.556, 5.801, 0.039], [7.696, 2.072, 7.992], [8.105, 6.292, 1.484], [0.669, 9.166, 9.889], [3.21, 9.063, 2.619]], "O": [[4.852, 7.262, 1.089], [9.155, 4.269, 1.832], [1.848, 4.416, 8.308], [9.912, 5.752, 7.022], [6.951, 4.319, 4.57], [0.666, 9.279, 2.712], [0.394, 1.575, 4.506], [9.217, 0.564, 6.608], [5.8, 3.137, 6.874], [3.538, 1.025, 6.142], [6.711, 2.654, 2.254], [7.881, 6.559, 9.192], [2.624, 4.121, 2.877], [5.883, 0.43, 6.241], [6.159, 1.961, 9.879], [8.395, 8.799, 0.555], [0.049, 8.465, 5.451], [5.011, 2.628, 4.302], [4.837, 10.065, 0.911], [4.254, 5.286, 5.521], [5.947, 8.05, 9.035], [5.288, 9.39, 3.957], [4.697, 8.319, 6.604], [1.682, 9.421, 7.636], [6.075, 5.934, 7.135], [9.287, 8.331, 8.111], [3.437, 6.642, 3.319], [5.396, 4.68, 2.451], [2.363, 6.854, 6.739], [1.54, 4.829, 5.211], [2.67, 1.581, 9.184], [2.726, 9.062, 4.924], [9.596, 1.427, 1.744], [0.434, 6.744, 9.803], [9.224, 3.06, 6.179], [2.726, 8.39, 0.184], [4.157, 6.246, 8.686], [7.377, 8.431, 5.997], [1.213, 1.901, 7.192], [4.136, 2.736, 0.834], [8.179, 9.222, 3.507], [1.416, 3.347, 0.578], [9.524, 6.69, 3.308], [6.247, 4.829, 10.11], [4.408, 10.101, 8.605], [7.324, 9.989, 8.396], [2.218, 1.2, 2.312], [9.719, 2.582, 9.349], [6.514, 7.01, 3.341]], "Si": [[10.199, 1.757, 6.075], [6.027, 3.533, 3.455]]}}, "structure_relaxed_by_dft": {"cubic_cell_side_angstrom": 10.201, "positions_angstrom": {"Al": [[1.294, 2.834, 8.89], [4.424, 1.224, 9.941], [1.396, 5.345, 6.872], [4.35, 9.629, 5.48], [5.792, 3.381, 0.756], [2.645, 2.819, 1.781], [9.873, 2.971, 0.888], [6.028, 6.111, 8.923], [5.041, 6.448, 2.619], [5.8, 9.399, 7.625], [0.608, 0.853, 2.916], [8.93, 9.033, 6.513], [2.965, 5.176, 4.2], [9.749, 8.369, 3.717], [5.033, 1.918, 5.883], [7.744, 8.439, 9.175], [6.803, 8.445, 4.35], [4.508, 8.599, 10.062], [4.217, 6.608, 6.924], [1.715, 8.412, 6.184], [5.868, 4.67, 5.989], [9.493, 6.561, 8.442], [2.611, 0.73, 7.596]], "La": [[7.222, 0.31, 1.742], [9.59, 4.568, 4.346], [2.544, 5.783, 0.057], [7.676, 2.051, 7.96], [8.122, 6.275, 1.47], [0.671, 9.158, 9.882], [3.215, 9.07, 2.63]], "O": [[4.851, 7.288, 1.11], [9.191, 4.27, 1.845], [1.837, 4.426, 8.307], [9.908, 5.748, 7.008], [6.943, 4.322, 4.56], [0.675, 9.281, 2.71], [0.397, 1.569, 4.505], [9.225, 0.552, 6.602], [5.795, 3.142, 6.849], [3.537, 1.026, 6.128], [6.722, 2.686, 2.228], [7.894, 6.551, 9.193], [2.581, 4.161, 2.838], [5.883, 0.433, 6.28], [6.151, 1.957, 9.872], [8.388, 8.78, 0.574], [0.068, 8.45, 5.446], [5.028, 2.59, 4.263], [4.838, 10.07, 0.941], [4.254, 5.299, 5.517], [5.957, 8.039, 9.054], [5.305, 9.384, 3.977], [4.706, 8.315, 6.63], [1.687, 9.438, 7.627], [6.068, 5.922, 7.152], [9.295, 8.334, 8.123], [3.438, 6.661, 3.318], [5.36, 4.691, 2.468], [2.364, 6.85, 6.764], [1.538, 4.837, 5.197], [2.66, 1.578, 9.162], [2.751, 9.052, 4.935], [9.6, 1.428, 1.744], [0.419, 6.74, 9.807], [9.206, 3.046, 6.167], [2.709, 8.379, 0.208], [4.164, 6.241, 8.713], [7.417, 8.392, 5.988], [1.194, 1.923, 7.175], [4.126, 2.735, 0.832], [8.188, 9.236, 3.51], [1.416, 3.345, 0.557], [9.546, 6.698, 3.285], [6.272, 4.827, 10.128], [4.408, 10.07, 8.654], [7.321, 9.984, 8.415], [2.215, 1.205, 2.303], [9.693, 2.598, 9.341], [6.535, 7.016, 3.333]], "Si": [[10.181, 1.757, 6.058], [6.027, 3.544, 3.437]]}}, "run_times": ["a learned potential's quench at 7 K/ps in LAMMPS, 4 melts to a run, 4 runs (399 atoms): 2,987 to 3,043 s each on 4 vCPUs (Intel Xeon).", "a learned potential's quench of 6 small cells in LAMMPS (81 atoms): 216 s on 4 vCPUs (AMD EPYC).", "r²SCAN relaxation, 6 runs (78 to 81 atoms): 21 to 95 s each on 16 vCPUs (AMD EPYC, Intel Xeon).", "r²SCAN single point, 6 runs (78 to 81 atoms): 9 to 14 s each on 16 vCPUs (Intel Xeon).", "HSE06 single point, 6 runs (78 to 81 atoms): 18 to 53 s each on 16 vCPUs (Intel Xeon)."]}